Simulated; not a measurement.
{"material": "R-3m Bi₂Te₂S(0001) on Cmcm DyCl₃(010)", "family": "junctions of semiconductors and insulators", "design": {"substrate": "DyCl3", "film": "Bi2Te2S", "fit": 1}, "method": "One abrupt interface between two stoichiometric slabs in vacuum, at 0 K, with the film strained to the substrate. Indices are on the axes of each space group's standard setting. Each crystal was relaxed beforehand in r²SCAN+rVV10 in VASP. The learned potential PET-MAD ranked its faces and endings, and with D3 chose the arrangement, and but for magnetic metals and some other magnets set the film's thinning and inner displacements and each slab's far face, which DFT holds as they are. r²SCAN+rVV10 in our DFT code (PAW, 480 eV, dipole correction) relaxed up to 6 Å on each side of the interface, and the same atoms of each slab alone, for up to three pairs of endings. The values are those of the pair with the highest work of separation less the cost of its two cuts, which is the potential's less what the bare slabs gain in DFT. Band edges are those of the unstrained bulk crystals in HSE06, plus any spin–orbit shift, lined up by the atoms' potentials in each slab's middle, and followed to the interface along any field there. The spin–orbit shifts of Bi₂Te₂S are HSE06's own, on that build. They're how far the whole zone's edges move, against the mean potential, when the coupling is turned on. The spin–orbit shifts of DyCl₃ are from r²SCAN in VASP.", "check_against_measurements": {"summary": "The valence offsets were compared with published measurements on 103 pairs, whatever face was measured, and the conduction offsets on 40, many of them derived from measured gaps. They were 0.91 and 0.93 eV off (root mean square). Half of the valence offsets were within 0.38 eV, but 19 missed by over 1 eV, and the worst by 3.9 eV. Sorted afterwards, those with a face that is said to be made neutral by a partly filled plane, or with a warning of a field, did no better than predicting no change, and those with a gap of over 6 eV were about 1.2 eV off. The work and the dipole are unchecked. About a fifth of the library was added after this comparison: most of its magnets, ordered alloys and semimetals, every crystal of over 24 atoms, and those with Pr, Nd or a noble gas.", "properties": {"valence offset": {"bar": "missed, with a mean error in a change of 0.92 eV, against a bar of 0.35 and 1.76 for predicting no change", "least_change_taken_as_resolved": "0.95 eV"}, "conduction offset": {"bar": "missed, with a mean error in a change of 0.70 eV, against a bar of 0.35 and 1.42 for predicting no change", "least_change_taken_as_resolved": "0.95 eV"}}}, "known_limit": "Where our DFT code holds a lanthanide's 4f shell in the core, it uses pslibrary's PAW files with an added f projector. That projector was set by agreement with VASP, so a repeat in VASP isn't wholly independent. Our DFT code often warns that a k-mesh, which is shifted off Γ, lacks the crystal's symmetry. For 107 bulk crystals with that warning, the HSE06 gaps were within 0.1 eV of VASP's. Its effect on the slabs is untested.", "warnings": ["The 4f electrons of Dy are held in the core, as for a trivalent atom, by pslibrary's PAW files with an added f projector that was set by agreement with VASP.", "Nothing tests how far the two crystals would react in time, or whether this interface could be grown. Other faces, endings or oxygen contents can give very different values."], "caution": "Some of these results are doubtful; see the notes after them.", "substrate": {"formula": "DyCl3", "space_group": "Cmcm", "lattice_lengths_A": null, "face": "(010)", "cells_in_the_ending": 1, "outer_planes_before_relaxing": "Cl, Cl₂ at 0.7 Å, Dy₂ at 1.9 Å", "on_the_relaxed_bare_face": "each element's outermost atom lies at a depth of 0.0 Å for Cl and 1.8 Å for Dy", "hse06_gap_eV": 4.78, "r2scan_rvv10_gap_without_spin_orbit_coupling_eV": 3.98, "spin_orbit_coupling_included": true, "bare_ionisation_energy_eV": 8.35, "bare_electron_affinity_eV": 3.57}, "film": {"formula": "Bi2Te2S", "space_group": "R-3m", "lattice_lengths_A": [4.259, 4.259, 30.581], "face": "(0001)", "cells_in_the_ending": 1, "outer_planes_before_relaxing": "Te, Bi at 1.8 Å", "on_the_relaxed_bare_face": "each element's outermost atom lies at a depth of 0.0 Å for Te, 1.8 Å for Bi and 3.5 Å for S", "note": "The lattice lengths are the unstrained crystal's, and the bare levels the strained film's.", "hse06_gap_eV": 0.14, "r2scan_rvv10_gap_without_spin_orbit_coupling_eV": 0.61, "spin_orbit_coupling_included": true, "bare_ionisation_energy_eV": 5.36, "bare_electron_affinity_eV": 5.22}, "fit": null, "values": {"valence_offset_eV": 3.02, "conduction_offset_eV": -1.63, "work_of_separation_J_per_m2": 0.2, "shortest_distance_across_A": 3.73, "interface_dipole_eV": 0.03, "alignment": "straddling (type I), with the lower conduction edge in Bi₂Te₂S and the higher valence edge in Bi₂Te₂S"}, "standard_errors": {}, "definitions": {"valence_offset_eV": "The film's valence edge less the substrate's.", "conduction_offset_eV": "The film's conduction edge less the substrate's.", "work_of_separation_J_per_m2": "The energy to part the interface into two relaxed slabs, with the film still strained.", "shortest_distance_across_A": "The shortest distance between an atom of the substrate and one of the film.", "interface_dipole_eV": "How far joining raises the film's levels against the substrate's, from where a common vacuum level puts them."}, "search": ["the learned potential PET-MAD, with D3's dispersion, relaxed 32 placings, and has a work of separation of 0.20 J/m² for this one", "DyCl₃ ends, before relaxing and in one cell of its face, in Cl, Cl₂ at 0.7 Å, Dy₂ at 1.9 Å", "Bi₂Te₂S ends, before relaxing and in one cell of its face, in Te, Bi at 1.8 Å", "the potential has no spin, and was given Y in place of Dy"], "other_endings": [], "bonding": "shortest distance across 3.73 Å (Te–Cl, the film's atom first); contacts within 1.17 times their covalent radii and 0.7 Å of both atoms' shortest: none", "structure": {"cell_A": [[7.554, 0.0, 0.0], [0.0, 8.463, 0.0], [0.0, 0.0, 64.8]], "symbols": "Cl Cl Cl Dy Dy Cl Cl Cl Cl Cl Cl Dy Dy Cl Cl Cl Cl Cl Cl Dy Dy Cl Cl Cl Cl Cl Cl Dy Dy Cl Cl Cl Cl Cl Cl Dy Dy Cl Cl Cl Cl Cl Cl Dy Dy Cl Cl Cl Cl Cl Cl Dy Dy Cl Cl Cl Cl Cl Cl Dy Dy Cl Cl Cl Te Bi S Bi Te Te Bi S Bi Te Te Bi S Bi Te Te Bi S Bi Te Te Bi S Bi Te Te Bi S Bi Te Te Bi S Bi Te Te Bi S Bi Te Te Bi S Bi Te Te Bi S Bi Te Te Bi S Bi Te Te Bi S Bi Te", "substrate_atoms": 64, "positions_from_the_learned_potential_A": [[1.89, 2.12, 6.52], [3.78, 7.88, 7.25], [3.78, 4.81, 7.25], [7.55, 2.12, 8.36], [1.89, 6.35, 8.58], [1.89, 0.56, 9.67], [1.89, 3.67, 9.67], [3.78, 6.35, 10.43], [0.0, 2.12, 12.43], [1.89, 7.9, 13.16], [1.89, 4.8, 13.16], [1.89, 2.12, 14.29], [0.0, 6.35, 14.45], [0.0, 0.56, 15.58], [0.0, 3.67, 15.58], [1.89, 6.35, 16.31], [1.89, 2.12, 18.33], [3.78, 7.9, 19.06], [3.78, 4.8, 19.06], [0.0, 2.12, 20.19], [1.89, 6.35, 20.35], [1.89, 0.56, 21.48], [1.89, 3.67, 21.48], [3.78, 6.35, 22.21], [7.55, 2.12, 24.22], [1.88, 7.9, 24.97], [1.87, 4.8, 24.96], [1.88, 2.12, 26.05], [7.55, 6.35, 26.27], [7.55, 0.57, 27.38], [7.55, 3.65, 27.41], [1.9, 6.35, 28.1], [5.67, 2.12, 6.52], [0.0, 7.88, 7.25], [7.55, 4.81, 7.25], [3.78, 2.12, 8.36], [5.66, 6.35, 8.58], [5.67, 0.56, 9.67], [5.67, 3.67, 9.67], [7.55, 6.35, 10.43], [3.78, 2.12, 12.43], [5.67, 7.9, 13.16], [5.67, 4.8, 13.16], [5.67, 2.12, 14.29], [3.78, 6.35, 14.45], [3.78, 0.56, 15.58], [3.78, 3.67, 15.58], [5.67, 6.35, 16.31], [5.67, 2.12, 18.33], [0.0, 7.9, 19.06], [0.0, 4.8, 19.06], [3.78, 2.12, 20.19], [5.67, 6.35, 20.35], [5.67, 0.56, 21.48], [5.67, 3.67, 21.48], [7.55, 6.35, 22.21], [3.77, 2.11, 24.21], [5.66, 7.9, 24.97], [5.67, 4.8, 24.96], [5.66, 2.12, 26.05], [3.77, 6.35, 26.24], [3.77, 0.59, 27.4], [3.77, 3.67, 27.37], [5.64, 6.35, 28.1], [1.11, 7.8, 58.28], [6.18, 7.8, 56.53], [7.45, 5.68, 54.8], [1.17, 7.79, 53.1], [6.23, 7.79, 51.34], [7.43, 5.68, 48.22], [4.94, 5.68, 46.46], [6.2, 7.79, 44.75], [7.46, 5.68, 43.04], [4.97, 5.68, 41.28], [6.17, 7.79, 38.15], [7.46, 5.68, 36.4], [4.98, 5.68, 34.7], [6.23, 7.79, 32.95], [7.53, 5.66, 31.23], [1.11, 3.56, 58.28], [6.18, 3.57, 56.53], [7.45, 1.45, 54.8], [1.17, 3.56, 53.1], [6.23, 3.56, 51.34], [7.43, 1.45, 48.22], [4.94, 1.44, 46.46], [6.2, 3.56, 44.75], [7.46, 1.44, 43.04], [4.97, 1.45, 41.28], [6.17, 3.56, 38.15], [7.46, 1.44, 36.4], [4.96, 1.44, 34.7], [6.23, 3.57, 32.96], [7.51, 1.45, 31.2], [4.89, 1.45, 58.28], [2.4, 1.45, 56.53], [3.67, 7.8, 54.8], [4.94, 1.44, 53.1], [2.45, 1.45, 51.34], [3.65, 7.79, 48.22], [1.16, 7.79, 46.46], [2.42, 1.45, 44.75], [3.69, 7.79, 43.04], [1.19, 7.79, 41.28], [2.4, 1.45, 38.15], [3.68, 7.79, 36.4], [1.19, 7.79, 34.7], [2.45, 1.45, 32.95], [3.74, 7.79, 31.21], [4.89, 5.68, 58.28], [2.4, 5.68, 56.53], [3.67, 3.56, 54.8], [4.94, 5.68, 53.1], [2.45, 5.68, 51.34], [3.65, 3.56, 48.22], [1.16, 3.56, 46.46], [2.42, 5.68, 44.75], [3.69, 3.56, 43.04], [1.19, 3.56, 41.28], [2.4, 5.68, 38.15], [3.68, 3.56, 36.4], [1.19, 3.56, 34.7], [2.45, 5.68, 32.96], [3.75, 3.57, 31.2]], "relaxed_positions_A": [[1.89, 2.12, 6.52], [3.78, 7.88, 7.25], [3.78, 4.81, 7.25], [7.55, 2.12, 8.36], [1.89, 6.35, 8.58], [1.89, 0.56, 9.67], [1.89, 3.67, 9.67], [3.78, 6.35, 10.43], [0.0, 2.12, 12.43], [1.89, 7.9, 13.16], [1.89, 4.8, 13.16], [1.89, 2.12, 14.29], [0.0, 6.35, 14.45], [0.0, 0.56, 15.58], [0.0, 3.67, 15.58], [1.89, 6.35, 16.31], [1.89, 2.12, 18.33], [3.78, 7.9, 19.06], [3.78, 4.8, 19.06], [0.0, 2.12, 20.19], [1.89, 6.35, 20.35], [1.89, 0.56, 21.48], [1.89, 3.67, 21.48], [3.78, 6.35, 22.21], [7.55, 2.12, 24.21], [1.88, 7.91, 24.96], [1.87, 4.79, 24.96], [1.88, 2.12, 26.07], [7.55, 6.35, 26.26], [7.55, 0.56, 27.37], [7.55, 3.65, 27.4], [1.9, 6.35, 28.09], [5.67, 2.12, 6.52], [0.0, 7.88, 7.25], [7.55, 4.81, 7.25], [3.78, 2.12, 8.36], [5.66, 6.35, 8.58], [5.67, 0.56, 9.67], [5.67, 3.67, 9.67], [7.55, 6.35, 10.43], [3.78, 2.12, 12.43], [5.67, 7.9, 13.16], [5.67, 4.8, 13.16], [5.67, 2.12, 14.29], [3.78, 6.35, 14.45], [3.78, 0.56, 15.58], [3.78, 3.67, 15.58], [5.67, 6.35, 16.31], [5.67, 2.12, 18.33], [0.0, 7.9, 19.06], [0.0, 4.8, 19.06], [3.78, 2.12, 20.19], [5.67, 6.35, 20.35], [5.67, 0.56, 21.48], [5.67, 3.67, 21.48], [7.55, 6.35, 22.21], [3.77, 2.12, 24.21], [5.66, 7.91, 24.96], [5.67, 4.79, 24.96], [5.66, 2.12, 26.07], [3.77, 6.35, 26.24], [3.77, 0.58, 27.39], [3.77, 3.67, 27.36], [5.65, 6.35, 28.09], [1.12, 7.8, 58.29], [6.18, 7.8, 56.54], [7.45, 5.68, 54.81], [1.17, 7.79, 53.1], [6.23, 7.79, 51.35], [7.44, 5.68, 48.22], [4.94, 5.68, 46.47], [6.21, 7.79, 44.76], [7.47, 5.67, 43.04], [4.98, 5.68, 41.29], [6.18, 7.79, 38.16], [7.46, 5.68, 36.41], [4.98, 5.68, 34.69], [6.23, 7.79, 32.97], [7.53, 5.66, 31.24], [1.12, 3.56, 58.29], [6.18, 3.56, 56.54], [7.45, 1.45, 54.81], [1.17, 3.56, 53.1], [6.23, 3.56, 51.35], [7.44, 1.44, 48.22], [4.94, 1.44, 46.47], [6.21, 3.56, 44.76], [7.47, 1.44, 43.04], [4.98, 1.44, 41.29], [6.18, 3.56, 38.16], [7.46, 1.44, 36.41], [4.96, 1.44, 34.69], [6.23, 3.56, 32.97], [7.52, 1.45, 31.2], [4.89, 1.45, 58.29], [2.4, 1.45, 56.54], [3.68, 7.8, 54.81], [4.95, 1.44, 53.1], [2.46, 1.44, 51.35], [3.66, 7.79, 48.22], [1.17, 7.79, 46.47], [2.43, 1.44, 44.76], [3.69, 7.79, 43.04], [1.2, 7.79, 41.29], [2.4, 1.44, 38.16], [3.69, 7.79, 36.41], [1.19, 7.8, 34.68], [2.46, 1.45, 32.96], [3.74, 7.8, 31.22], [4.89, 5.68, 58.29], [2.4, 5.68, 56.54], [3.68, 3.56, 54.81], [4.95, 5.67, 53.1], [2.46, 5.68, 51.35], [3.66, 3.56, 48.22], [1.17, 3.56, 46.47], [2.43, 5.68, 44.76], [3.69, 3.56, 43.04], [1.2, 3.56, 41.29], [2.4, 5.68, 38.16], [3.69, 3.56, 36.41], [1.19, 3.56, 34.69], [2.46, 5.68, 32.97], [3.74, 3.57, 31.21]], "largest_force_eV_per_A": 0.033}, "notes_on_the_results": {"warnings": ["Spin–orbit coupling may close or invert Bi₂Te₂S's gap, so its edges may be out by a few tenths of an eV.", "The comparison with measurements had no search of the whole zone, and took every spin–orbit shift from r²SCAN, so it doesn't test how the edges of Bi₂Te₂S are found here."], "why_null": "Values of lattice_lengths_A and fit that aren't known to be sound are left out."}, "run_times": ["structure search with the learned potential PET-MAD and D3 (124 atoms): 113 s on 16 vCPUs (AMD EPYC).", "r²SCAN+rVV10 potentials and edges of a bulk crystal in our DFT code, 2 runs (5 to 8 atoms): 7 to 14 s each on 16 vCPUs (AMD EPYC).", "HSE06 band edges of a bulk crystal in our DFT code (8 atoms): 21 s on 16 vCPUs (AMD EPYC).", "HSE06 band edges of a bulk crystal in our DFT code (5 atoms): 16 s on 16 vCPUs (AMD EPYC).", "r²SCAN+rVV10 relaxation of a slab in our DFT code, 3 runs (60 to 124 atoms): 18 to 152 s each on 16 vCPUs (AMD EPYC).", "r²SCAN+rVV10 single point of a slab in our DFT code, 3 runs (60 to 124 atoms): 48 to 337 s each on 16 vCPUs (AMD EPYC, Intel Xeon).", "HSE06 band edges of DyCl₃, at listed points and over the zone, in our DFT code (8 atoms): 21 s on 16 vCPUs (AMD EPYC).", "HSE06 band edges of Bi₂Te₂S, at listed points and over the zone, in our DFT code (5 atoms): 21 s on 16 vCPUs (Intel Xeon).", "HSE06 band edges of Bi₂Te₂S over the zone, without and with spin–orbit coupling, each started from r²SCAN, in our DFT code (5 atoms): 418 s on 16 vCPUs (Intel Xeon)."]}